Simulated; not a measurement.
{"material": "P6₃/mmc Zr(10-10) on Fm-3m ScN(100)", "family": "metals on semiconductors and insulators", "design": {"substrate": "ScN", "film": "Zr", "fit": 1}, "method": "One abrupt interface between two stoichiometric slabs in vacuum, at 0 K, with the film strained to the substrate. Indices are on the axes of each space group's standard setting. Each crystal was relaxed beforehand in r²SCAN+rVV10 in VASP. The learned potential PET-MAD ranked its faces and endings, and with D3 chose the arrangement, and but for magnetic metals and some other magnets set the film's thinning and inner displacements and each slab's far face, which DFT holds as they are. r²SCAN+rVV10 in our DFT code (PAW, 480 eV, dipole correction) relaxed up to 6 Å on each side of the interface, and the same atoms of each slab alone, for up to three pairs of endings. The values are those of the pair with the highest work of separation less the cost of its two cuts, which is the potential's less what the bare slabs gain in DFT. Band edges are those of the unstrained bulk crystals in HSE06, plus any spin–orbit shift from r²SCAN in VASP, lined up by the atoms' potentials in each slab's middle, and followed to the interface along any field there.", "check_against_measurements": {"summary": "The barriers were compared with published measurements on 249 pairs, whatever face was measured and with a pair's two barriers related by its measured gap, and were 0.45 eV off for electrons and 0.53 for holes (root mean square), with the largest misses on wide gaps. Their differences between two substrates under one metal beat predicting none, though for electrons only narrowly without the gaps of over 5 eV, but those between two metals on one substrate didn't: they were 0.44 eV off against 0.38, though 70% of those measured at 0.2 eV or more had the right sign. The works were compared with those of 62 pairs, mostly from liquid drops on ceramics or glass and then raised by 28% (the median by which the solid metals' calculated surface energies exceed their liquids' measured surface tensions), and were 0.76 J/m² too high on average, most of all on nitrides, SiC and diamond, and their differences were worse than predicting none (1.04 against 0.54 J/m²). The dipole is unchecked. Where two metals' barriers were calculated to differ by 0.65 eV or more, the measured difference was typically a third of that, so a ranking of metals is the calculation's, and may not hold in real contacts. The 25 electron barriers that were calculated at 0.6 eV or less, with 1.5 eV or more for holes, were 0.5 eV too low on average. About a fifth of the library was added after this comparison: most of its magnets, ordered alloys and semimetals, every crystal of over 24 atoms, and those with Pr, Nd or a noble gas. Eleven electron barriers with those metals, seven of them Cr's, were then 0.77 eV off, or 0.43 without Cr on BN, which was 2.2 eV too low. Three more were stopped unfinished.", "properties": {"electron barrier": {"bar": "missed, with an error in a change of substrate of 0.63 eV, against a bar of 0.40 and 1.31 for predicting no change", "least_change_taken_as_resolved": "0.65 eV"}, "hole barrier": {"bar": "missed, with an error in a change of substrate of 0.80 eV, against a bar of 0.40 and 1.71 for predicting no change", "least_change_taken_as_resolved": "0.8 eV"}}, "failed": {"a barrier's change between two metals on one substrate": "an error of 0.44 eV, against a bar of 0.40 and 0.38 for predicting no change", "work of separation": "an error in a change of 1.04 J/m², against a bar of 0.45 and 0.54 for predicting no change"}}, "known_limit": "Against measurements of liquid metals on crystals with a gap, this method's works of separation did worse than predicting no change. They are those of ideal, clean faces, and can be many times the measured ones, above all on diamond, SiC and nitrides. Our DFT code often warns that a k-mesh, which is shifted off Γ, lacks the crystal's symmetry. For 107 bulk crystals with that warning, the HSE06 gaps were within 0.1 eV of VASP's. Its effect on the slabs is untested.", "warnings": ["Nothing tests how far the two crystals would react in time, or whether this interface could be grown. Other faces, endings or oxygen contents can give very different values."], "caution": "Some of these results are doubtful; see the notes after them.", "substrate": {"formula": "ScN", "space_group": "Fm-3m", "lattice_lengths_A": [4.503, 4.503, 4.503], "face": "(100)", "cells_in_the_ending": 1, "outer_planes_before_relaxing": "ScN, ScN at 2.3 Å", "on_the_relaxed_bare_face": "each element's outermost atom lies at a depth of 0.0 Å for N and 0.0 Å for Sc", "hse06_gap_eV": 0.92, "r2scan_rvv10_gap_without_spin_orbit_coupling_eV": 0.32, "spin_orbit_coupling_included": false, "bare_ionisation_energy_eV": 4.22, "bare_electron_affinity_eV": 3.3}, "film": {"formula": "Zr", "space_group": "P6_3/mmc", "lattice_lengths_A": [3.236, 3.236, 5.14], "face": "(10-10)", "cells_in_the_ending": 1, "outer_planes_before_relaxing": "Zr, Zr at 0.9 Å, Zr at 2.8 Å", "note": "The lattice lengths are the unstrained crystal's, and the bare levels the strained film's.", "bare_work_function_eV": 3.88}, "fit": "3 cells of Zr(10-10) on 5 of ScN(100), with [1-210] along [011], in 50.7 Å² and 130 atoms; the film is strained by +3.2% and −1.6% in the plane and −0.4% along its normal", "values": {"electron_barrier_eV": -0.18, "hole_barrier_eV": 1.1, "work_of_separation_J_per_m2": 2.23, "shortest_distance_across_A": 2.14, "interface_dipole_eV": 0.76}, "standard_errors": {"electron_barrier_eV": 0.2, "hole_barrier_eV": 0.2, "interface_dipole_eV": 0.2}, "definitions": {"electron_barrier_eV": "The substrate's conduction edge less the Fermi level.", "hole_barrier_eV": "The Fermi level less the substrate's valence edge.", "work_of_separation_J_per_m2": "The energy to part the interface into two relaxed slabs, with the film still strained.", "shortest_distance_across_A": "The shortest distance between an atom of the substrate and one of the film.", "interface_dipole_eV": "How far joining raises the film's levels against the substrate's, from where a common vacuum level puts them.", "standard_errors": "Rough allowances for tied endings, a field in a slab, charge in r²SCAN's bands or a semimetal's gap on the k-mesh. They aren't statistical, and leave out the method's own error."}, "search": ["the learned potential PET-MAD, with D3's dispersion, relaxed 32 placings, and has a work of separation of 2.54 J/m² for this one", "ScN ends, before relaxing and in one cell of its face, in ScN, ScN at 2.3 Å", "Zr ends, before relaxing and in one cell of its face, in Zr, Zr at 0.9 Å, Zr at 2.8 Å"], "other_endings": [], "bonding": "shortest distance across 2.14 Å (Zr–N, the film's atom first); contacts within 1.17 times their covalent radii and 0.7 Å of both atoms' shortest: Zr–N 5.9 per nm² at 2.14–2.15 Å, Zr–Sc 5.9 per nm² at 3.42–3.56 Å", "structure": {"cell_A": [[3.184, 0.0, 0.0], [0.0, 15.922, 0.0], [0.0, 0.0, 48.0]], "symbols": "Sc N Sc N Sc N Sc N Sc N Sc N Sc N Sc N Sc N Sc N Sc N Sc N Sc N Sc N Sc N Sc N Sc N Sc N Sc N Sc N Sc N Sc N Sc N Sc N Sc N Sc N Sc N Sc N Sc N Sc N Sc N Sc N Sc N Sc N Sc N Sc N Sc N Sc N Sc N Sc N Sc N Sc N Sc N Sc N Sc N Sc N Sc N Sc N Sc N Sc N Zr Zr Zr Zr Zr Zr Zr Zr Zr Zr Zr Zr Zr Zr Zr Zr Zr Zr Zr Zr Zr Zr Zr Zr Zr Zr Zr Zr Zr Zr", "substrate_atoms": 100, "positions_from_the_learned_potential_A": [[1.59, 1.59, 6.86], [0.0, 15.92, 6.84], [0.0, 0.0, 9.04], [1.59, 1.59, 9.02], [1.59, 1.59, 11.26], [0.0, 0.0, 11.26], [0.0, 0.0, 13.51], [1.59, 1.59, 13.51], [1.59, 1.59, 15.76], [0.0, 0.0, 15.76], [0.0, 15.92, 18.01], [1.59, 1.59, 18.01], [1.59, 1.59, 20.26], [0.0, 15.92, 20.26], [0.0, 15.91, 22.47], [1.59, 1.59, 22.48], [1.6, 1.61, 24.65], [0.0, 15.91, 24.7], [3.18, 0.1, 26.8], [1.6, 1.6, 26.84], [1.59, 4.78, 6.86], [0.0, 3.18, 6.84], [0.0, 3.18, 9.04], [1.59, 4.78, 9.02], [1.59, 4.78, 11.26], [3.18, 3.18, 11.26], [0.0, 3.18, 13.51], [1.59, 4.78, 13.51], [1.59, 4.78, 15.76], [0.0, 3.18, 15.76], [0.0, 3.18, 18.01], [1.59, 4.78, 18.01], [1.59, 4.78, 20.26], [0.0, 3.18, 20.26], [0.0, 3.19, 22.46], [1.59, 4.78, 22.49], [1.59, 4.78, 24.68], [0.0, 3.2, 24.72], [0.01, 3.14, 26.89], [1.58, 4.78, 27.07], [1.59, 7.96, 6.86], [0.0, 6.37, 6.84], [0.0, 6.37, 9.04], [1.59, 7.96, 9.02], [1.59, 7.96, 11.26], [3.18, 6.37, 11.26], [0.0, 6.37, 13.51], [1.59, 7.96, 13.51], [1.59, 7.96, 15.76], [0.0, 6.37, 15.76], [0.0, 6.37, 18.01], [1.59, 7.96, 18.01], [1.59, 7.96, 20.26], [0.0, 6.37, 20.26], [0.0, 6.36, 22.46], [1.59, 7.96, 22.48], [1.6, 7.94, 24.65], [0.0, 6.35, 24.72], [0.01, 6.41, 26.89], [1.6, 7.95, 26.84], [1.59, 11.14, 6.86], [0.0, 9.55, 6.84], [0.0, 9.55, 9.04], [1.59, 11.14, 9.02], [1.59, 11.15, 11.26], [3.18, 9.55, 11.26], [0.0, 9.55, 13.51], [1.59, 11.15, 13.51], [1.59, 11.15, 15.76], [0.0, 9.55, 15.76], [0.0, 9.55, 18.01], [1.59, 11.15, 18.01], [1.59, 11.15, 20.26], [0.0, 9.55, 20.26], [3.18, 9.56, 22.47], [1.59, 11.16, 22.51], [1.59, 11.16, 24.72], [0.0, 9.56, 24.7], [3.18, 9.45, 26.8], [1.59, 11.09, 27.05], [1.59, 14.33, 6.86], [0.0, 12.74, 6.84], [0.0, 12.74, 9.04], [1.59, 14.33, 9.02], [1.59, 14.33, 11.26], [3.18, 12.74, 11.26], [0.0, 12.74, 13.51], [1.59, 14.33, 13.51], [1.59, 14.33, 15.76], [0.0, 12.74, 15.76], [0.0, 12.74, 18.01], [1.59, 14.33, 18.01], [1.59, 14.33, 20.26], [0.0, 12.74, 20.26], [3.18, 12.74, 22.48], [1.59, 14.32, 22.51], [1.59, 14.31, 24.72], [3.18, 12.74, 24.8], [3.18, 12.74, 27.02], [1.59, 14.38, 27.05], [3.13, 7.41, 41.16], [1.54, 10.06, 40.28], [1.55, 7.42, 38.52], [3.15, 10.07, 37.61], [3.15, 7.41, 35.76], [1.56, 10.06, 34.82], [1.54, 7.39, 32.89], [3.15, 10.02, 32.03], [3.07, 7.55, 30.14], [1.58, 10.67, 29.18], [3.13, 2.1, 41.16], [1.54, 4.76, 40.28], [1.55, 2.11, 38.52], [3.15, 4.76, 37.61], [3.15, 2.1, 35.76], [1.56, 4.76, 34.82], [1.53, 2.13, 32.9], [3.15, 4.76, 31.99], [3.06, 2.0, 30.15], [1.55, 4.78, 29.23], [3.13, 12.72, 41.16], [1.54, 15.37, 40.28], [1.55, 12.72, 38.52], [3.15, 15.38, 37.61], [3.15, 12.72, 35.76], [1.56, 15.37, 34.82], [1.56, 12.72, 33.14], [3.15, 15.43, 32.03], [3.17, 12.73, 30.6], [1.58, 14.81, 29.18]], "relaxed_positions_A": [[1.59, 1.59, 6.86], [0.0, 15.92, 6.84], [0.0, 0.0, 9.04], [1.59, 1.59, 9.02], [1.59, 1.59, 11.26], [0.0, 0.0, 11.26], [0.0, 0.0, 13.51], [1.59, 1.59, 13.51], [1.59, 1.59, 15.76], [0.0, 0.0, 15.76], [0.0, 15.92, 18.01], [1.59, 1.59, 18.01], [1.59, 1.59, 20.26], [0.0, 15.92, 20.26], [0.0, 15.91, 22.48], [1.59, 1.6, 22.51], [1.59, 1.61, 24.67], [0.0, 15.92, 24.74], [3.19, 0.1, 26.84], [1.6, 1.59, 26.93], [1.59, 4.78, 6.86], [0.0, 3.18, 6.84], [0.0, 3.18, 9.04], [1.59, 4.78, 9.02], [1.59, 4.78, 11.26], [3.18, 3.18, 11.26], [0.0, 3.18, 13.51], [1.59, 4.78, 13.51], [1.59, 4.78, 15.76], [0.0, 3.18, 15.76], [0.0, 3.18, 18.01], [1.59, 4.78, 18.01], [1.59, 4.78, 20.26], [0.0, 3.18, 20.26], [0.0, 3.19, 22.47], [1.59, 4.78, 22.52], [1.59, 4.78, 24.72], [0.0, 3.2, 24.77], [0.0, 3.14, 26.93], [1.59, 4.78, 27.13], [1.59, 7.96, 6.86], [0.0, 6.37, 6.84], [0.0, 6.37, 9.04], [1.59, 7.96, 9.02], [1.59, 7.96, 11.26], [3.18, 6.37, 11.26], [0.0, 6.37, 13.51], [1.59, 7.96, 13.51], [1.59, 7.96, 15.76], [0.0, 6.37, 15.76], [0.0, 6.37, 18.01], [1.59, 7.96, 18.01], [1.59, 7.96, 20.26], [0.0, 6.37, 20.26], [0.0, 6.36, 22.47], [1.59, 7.96, 22.51], [1.59, 7.94, 24.67], [0.0, 6.35, 24.77], [0.0, 6.41, 26.93], [1.6, 7.96, 26.92], [1.59, 11.14, 6.86], [0.0, 9.55, 6.84], [0.0, 9.55, 9.04], [1.59, 11.14, 9.02], [1.59, 11.15, 11.26], [3.18, 9.55, 11.26], [0.0, 9.55, 13.51], [1.59, 11.15, 13.51], [1.59, 11.15, 15.76], [0.0, 9.55, 15.76], [0.0, 9.55, 18.01], [1.59, 11.15, 18.01], [1.59, 11.15, 20.26], [0.0, 9.55, 20.26], [3.18, 9.56, 22.48], [1.59, 11.15, 22.53], [1.59, 11.16, 24.74], [0.0, 9.55, 24.74], [3.19, 9.45, 26.84], [1.59, 11.09, 27.11], [1.59, 14.33, 6.86], [0.0, 12.74, 6.84], [0.0, 12.74, 9.04], [1.59, 14.33, 9.02], [1.59, 14.33, 11.26], [3.18, 12.74, 11.26], [0.0, 12.74, 13.51], [1.59, 14.33, 13.51], [1.59, 14.33, 15.76], [0.0, 12.74, 15.76], [0.0, 12.74, 18.01], [1.59, 14.33, 18.01], [1.59, 14.33, 20.26], [0.0, 12.74, 20.26], [3.18, 12.74, 22.5], [1.59, 14.32, 22.53], [1.59, 14.32, 24.74], [3.18, 12.74, 24.85], [3.18, 12.74, 27.07], [1.59, 14.39, 27.11], [3.12, 7.42, 41.19], [1.53, 10.07, 40.31], [1.54, 7.43, 38.55], [3.13, 10.08, 37.63], [3.14, 7.42, 35.79], [1.54, 10.07, 34.85], [1.53, 7.39, 32.94], [3.14, 10.02, 32.08], [3.09, 7.48, 30.18], [1.58, 10.62, 29.2], [3.12, 2.11, 41.19], [1.53, 4.77, 40.31], [1.54, 2.12, 38.55], [3.13, 4.77, 37.63], [3.14, 2.11, 35.79], [1.54, 4.77, 34.85], [1.53, 2.14, 32.94], [3.14, 4.77, 32.09], [3.08, 2.06, 30.18], [1.55, 4.78, 29.28], [3.12, 12.73, 41.19], [1.53, 15.38, 40.31], [1.54, 12.73, 38.55], [3.13, 15.39, 37.63], [3.14, 12.73, 35.79], [1.54, 15.38, 34.85], [1.55, 12.73, 33.19], [3.14, 15.44, 32.08], [3.17, 12.73, 30.62], [1.58, 14.84, 29.21]], "largest_force_eV_per_A": 0.028}, "notes_on_the_results": {"warnings": ["The Fermi level has reached r²SCAN's own conduction band, whose carriers hold it back, so the barriers are less sure. The edges are read just behind the relaxed atoms.", "A negative barrier's size isn't reliable, since the edges were corrected after the charge had settled, and the k-mesh misses the band's extremum. It means that there is little or no barrier, and that the other is about the gap."]}, "run_times": ["structure search with the learned potential PET-MAD and D3 (130 atoms): 148 s on 16 vCPUs (AMD EPYC).", "r²SCAN+rVV10 potentials and edges of a bulk crystal in our DFT code (2 atoms): 3 s on 16 vCPUs (AMD EPYC).", "HSE06 band edges of a bulk crystal in our DFT code (2 atoms): 4 s on 16 vCPUs (AMD EPYC).", "r²SCAN+rVV10 relaxation of a slab in our DFT code, 3 runs (30 to 130 atoms): 72 to 882 s each on 16 vCPUs (AMD EPYC, Intel Xeon).", "r²SCAN+rVV10 single point of a slab in our DFT code, 3 runs (30 to 130 atoms): 70 to 205 s each on 16 vCPUs (AMD EPYC, Intel Xeon)."]}